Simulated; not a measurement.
{"series": "Ordered monolayers: R–COOH → RCOO* + ½ H₂; bare Cu(110); 3.72 molecules per nm²", "what_changes": "the tail", "about": "These values are gathered from the members' own records, and the series may have further members that aren't given here. A pair of members is compared in the methods that have both. The methods disagree on it if two put it in opposite orders, each by more than any stated margin, and it's otherwise too close to tell if one is within that margin. Signs are counted likewise. A percentage is null where the mean size is within the margin. Agreement between methods doesn't show that they're right.", "quantities": [{"quantity": "the energy of the equation, per molecule, in eV", "methods_and_checks": ["Plane-wave PAW DFT in VASP 6.6.1, at 0 K with no vibrations. rev-vdW-DF2 relaxed the structures, and r²SCAN+rVV10, optB88-vdW and BEEF-vdW are single points on those. This slab is thin: in single points with six more planes, two layers bound about 0.05 eV (2 to 5%) more weakly, and their changes of work function were up to 0.1 eV more negative, which is a third of the smaller. These calculations missed our marks against measured monolayers, as their changes of work function are off by 69 to 87%, mostly too negative, and their energies are unchecked. A second, harder search of 55 random layers found a packing over 0.1 eV lower for 3 of them, by up to 0.3 eV (16%). It moved their changes of work function, which depend strongly on the packing, by about 0.14 eV (12%) on average, and by up to 1.6 eV."], "members": [{"member": "R = butyl", "rev-vdW-DF2": -1.4, "r²SCAN+rVV10": -1.67, "optB88-vdW": -1.61, "BEEF-vdW": -1.18}, {"member": "R = phenyl", "rev-vdW-DF2": -1.42, "r²SCAN+rVV10": -1.75, "optB88-vdW": -1.62, "BEEF-vdW": -1.17}, {"member": "R = octyl", "rev-vdW-DF2": -1.73, "r²SCAN+rVV10": -2.01, "optB88-vdW": -2.08, "BEEF-vdW": -1.47}, {"member": "R = 1H,1H,2H,2H-perfluorodecyl", "rev-vdW-DF2": -1.67, "r²SCAN+rVV10": -2.19, "optB88-vdW": -2.25, "BEEF-vdW": -1.65}, {"member": "R = dodecyl", "rev-vdW-DF2": -2.07, "r²SCAN+rVV10": -2.35, "optB88-vdW": -2.54, "BEEF-vdW": -1.75}, {"member": "R = octadecyl", "rev-vdW-DF2": -2.59, "r²SCAN+rVV10": -2.84, "optB88-vdW": -3.27, "BEEF-vdW": -2.23}], "agreement": {"margin": 0.1, "all methods": {"on_each_member's_sign": {"agree": 6, "disagree": 0}, "on_each_pair's_order": {"agree": 12, "disagree": 0, "too_close_to_tell": 3}}, "r²SCAN+rVV10 against rev-vdW-DF2": {"on_each_member's_sign": {"agree": 6, "disagree": 0}, "on_each_pair's_order": {"agree": 13, "disagree": 0, "too_close_to_tell": 2}, "mean_difference": -0.322, "mean_absolute_difference_as_percent_of_the_mean_size": 17.7, "mean_absolute_difference_in_changes_between_members_as_percent_of_their_mean_size": 19.2}, "optB88-vdW against rev-vdW-DF2": {"on_each_member's_sign": {"agree": 6, "disagree": 0}, "on_each_pair's_order": {"agree": 13, "disagree": 0, "too_close_to_tell": 2}, "mean_difference": -0.415, "mean_absolute_difference_as_percent_of_the_mean_size": 22.9, "mean_absolute_difference_in_changes_between_members_as_percent_of_their_mean_size": 45.6}, "BEEF-vdW against rev-vdW-DF2": {"on_each_member's_sign": {"agree": 6, "disagree": 0}, "on_each_pair's_order": {"agree": 12, "disagree": 0, "too_close_to_tell": 3}, "mean_difference": 0.238, "mean_absolute_difference_as_percent_of_the_mean_size": 13.1, "mean_absolute_difference_in_changes_between_members_as_percent_of_their_mean_size": 25.3}}}, {"quantity": "the change of work function, in eV", "methods_and_checks": ["Plane-wave PAW DFT in VASP 6.6.1, at 0 K with no vibrations. rev-vdW-DF2 relaxed the structures, and r²SCAN+rVV10, optB88-vdW and BEEF-vdW are single points on those. This slab is thin: in single points with six more planes, two layers bound about 0.05 eV (2 to 5%) more weakly, and their changes of work function were up to 0.1 eV more negative, which is a third of the smaller. These calculations missed our marks against measured monolayers, as their changes of work function are off by 69 to 87%, mostly too negative, and their energies are unchecked. A second, harder search of 55 random layers found a packing over 0.1 eV lower for 3 of them, by up to 0.3 eV (16%). It moved their changes of work function, which depend strongly on the packing, by about 0.14 eV (12%) on average, and by up to 1.6 eV."], "members": [{"member": "R = butyl", "rev-vdW-DF2": -0.32, "r²SCAN+rVV10": -0.28, "optB88-vdW": -0.28, "BEEF-vdW": -0.14}, {"member": "R = phenyl", "rev-vdW-DF2": -0.5, "r²SCAN+rVV10": -0.47, "optB88-vdW": -0.49, "BEEF-vdW": -0.34}, {"member": "R = octyl", "rev-vdW-DF2": -0.31, "r²SCAN+rVV10": -0.27, "optB88-vdW": -0.25, "BEEF-vdW": -0.13}, {"member": "R = 1H,1H,2H,2H-perfluorodecyl", "rev-vdW-DF2": 1.38, "r²SCAN+rVV10": 1.41, "optB88-vdW": 1.42, "BEEF-vdW": 1.57}, {"member": "R = dodecyl", "rev-vdW-DF2": -0.31, "r²SCAN+rVV10": -0.28, "optB88-vdW": -0.28, "BEEF-vdW": -0.14}, {"member": "R = octadecyl", "rev-vdW-DF2": -0.31, "r²SCAN+rVV10": -0.28, "optB88-vdW": -0.28, "BEEF-vdW": -0.14}], "agreement": {"margin": 0.3, "all methods": {"on_each_member's_sign": {"agree": 2, "disagree": 0, "too_close_to_tell": 4}, "on_each_pair's_order": {"agree": 5, "disagree": 0, "too_close_to_tell": 10}}, "r²SCAN+rVV10 against rev-vdW-DF2": {"on_each_member's_sign": {"agree": 2, "disagree": 0, "too_close_to_tell": 4}, "on_each_pair's_order": {"agree": 5, "disagree": 0, "too_close_to_tell": 10}, "mean_difference": 0.0333, "mean_absolute_difference_as_percent_of_the_mean_size": 6.4, "mean_absolute_difference_in_changes_between_members_as_percent_of_their_mean_size": 0.8}, "optB88-vdW against rev-vdW-DF2": {"on_each_member's_sign": {"agree": 2, "disagree": 0, "too_close_to_tell": 4}, "on_each_pair's_order": {"agree": 5, "disagree": 0, "too_close_to_tell": 10}, "mean_difference": 0.035, "mean_absolute_difference_as_percent_of_the_mean_size": 6.7, "mean_absolute_difference_in_changes_between_members_as_percent_of_their_mean_size": 3.1}, "BEEF-vdW against rev-vdW-DF2": {"on_each_member's_sign": {"agree": 2, "disagree": 0, "too_close_to_tell": 4}, "on_each_pair's_order": {"agree": 5, "disagree": 0, "too_close_to_tell": 10}, "mean_difference": 0.175, "mean_absolute_difference_as_percent_of_the_mean_size": 33.5, "mean_absolute_difference_in_changes_between_members_as_percent_of_their_mean_size": 2.0}}}]}